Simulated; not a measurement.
{"material": "P6₃/mmc Ti₃AlC₂(0001) on P-4m2 HgCdTe₂(100) [zincblende (110)]", "family": "metals on semiconductors and insulators", "design": {"substrate": "HgCdTe2", "film": "Ti3AlC2", "fit": 1}, "method": "One abrupt interface between two stoichiometric slabs in vacuum, at 0 K, with the film strained to the substrate. Indices are on the axes of each space group's standard setting. Each crystal was relaxed beforehand in r²SCAN+rVV10 in VASP. The learned potential PET-MAD ranked its faces and endings, and with D3 chose the arrangement, and but for magnetic metals and some other magnets set the film's thinning and inner displacements and each slab's far face, which DFT holds as they are. r²SCAN+rVV10 in our DFT code (PAW, 480 eV, dipole correction) relaxed up to 6 Å on each side of the interface, and the same atoms of each slab alone, for up to three pairs of endings. The values are those of the pair with the highest work of separation less the cost of its two cuts, which is the potential's less what the bare slabs gain in DFT. Band edges are those of the unstrained bulk crystals in HSE06, plus any spin–orbit shift from r²SCAN in VASP, lined up by the atoms' potentials in each slab's middle, and followed to the interface along any field there.", "check_against_measurements": {"summary": "The barriers were compared with published measurements on 249 pairs, whatever face was measured and with a pair's two barriers related by its measured gap, and were 0.45 eV off for electrons and 0.53 for holes (root mean square), with the largest misses on wide gaps. Their differences between two substrates under one metal beat predicting none, though for electrons only narrowly without the gaps of over 5 eV, but those between two metals on one substrate didn't: they were 0.44 eV off against 0.38, though 70% of those measured at 0.2 eV or more had the right sign. The works were compared with those of 62 pairs, mostly from liquid drops on ceramics or glass and then raised by 28% (the median by which the solid metals' calculated surface energies exceed their liquids' measured surface tensions), and were 0.76 J/m² too high on average, most of all on nitrides, SiC and diamond, and their differences were worse than predicting none (1.04 against 0.54 J/m²). The dipole is unchecked. Where two metals' barriers were calculated to differ by 0.65 eV or more, the measured difference was typically a third of that, so a ranking of metals is the calculation's, and may not hold in real contacts. The 25 electron barriers that were calculated at 0.6 eV or less, with 1.5 eV or more for holes, were 0.5 eV too low on average. About a fifth of the library was added after this comparison: most of its magnets, ordered alloys and semimetals, every crystal of over 24 atoms, and those with Pr, Nd or a noble gas. Eleven electron barriers with those metals, seven of them Cr's, were then 0.77 eV off, or 0.43 without Cr on BN, which was 2.2 eV too low. Three more were stopped unfinished.", "properties": {"electron barrier": {"bar": "missed, with an error in a change of substrate of 0.63 eV, against a bar of 0.40 and 1.31 for predicting no change", "least_change_taken_as_resolved": "0.65 eV"}, "hole barrier": {"bar": "missed, with an error in a change of substrate of 0.80 eV, against a bar of 0.40 and 1.71 for predicting no change", "least_change_taken_as_resolved": "0.8 eV"}}, "failed": {"a barrier's change between two metals on one substrate": "an error of 0.44 eV, against a bar of 0.40 and 0.38 for predicting no change", "work of separation": "an error in a change of 1.04 J/m², against a bar of 0.45 and 0.54 for predicting no change"}}, "known_limit": "Against measurements of liquid metals on crystals with a gap, this method's works of separation did worse than predicting no change. They are those of ideal, clean faces, and can be many times the measured ones, above all on diamond, SiC and nitrides.", "warnings": ["Spin–orbit coupling may close or invert HgCdTe₂'s gap, which these edges don't allow for, so they may be out by a few tenths of an eV.", "Under this face, HgCdTe₂'s ordered cell has planes with unlike shares of Hg and Cd, where a random alloy's are alike. So its bare levels and the values belong to this ordering and ending, and needn't be the alloy's.", "HgCdTe₂ is a small ordered cell, which stands for a crystal whose mixed atoms are usually disordered. Its gap and band edges may differ from a random one's by a few tenths of an eV.", "Nothing tests how far the two crystals would react in time, or whether this interface could be grown. Other faces, endings or oxygen contents can give very different values."], "caution": "Some of these results are doubtful; see the notes after them.", "substrate": {"formula": "HgCdTe2", "space_group": "P-4m2", "lattice_lengths_A": [4.609, 4.609, 6.555], "face": "(100)", "cells_in_the_ending": 1, "outer_planes_before_relaxing": "HgTe, CdTe at 2.3 Å", "on_the_relaxed_bare_face": "each element's outermost atom lies at a depth of 0.0 Å for Te, 0.8 Å for Hg and 2.4 Å for Cd", "hse06_gap_eV": 0.43, "r2scan_rvv10_gap_without_spin_orbit_coupling_eV": 0.29, "spin_orbit_coupling_included": true, "bare_ionisation_energy_eV": 5.21, "bare_electron_affinity_eV": 4.77}, "film": {"formula": "Ti3AlC2", "space_group": "P6_3/mmc", "lattice_lengths_A": [3.067, 3.067, 18.604], "face": "(0001)", "cells_in_the_ending": 1, "outer_planes_before_relaxing": "Ti, C at 1.1 Å, Ti at 2.4 Å", "on_the_relaxed_bare_face": "each element's outermost atom lies at a depth of 0.0 Å for Ti, 1.0 Å for C and 7.0 Å for Al", "note": "The lattice lengths are the unstrained crystal's, and the bare levels the strained film's.", "bare_work_function_eV": 4.79}, "fit": "11 cells of Ti₃AlC₂(0001) on 3 of HgCdTe₂(100), with [5-4-10] along [011], in 90.6 Å² and 192 atoms; the film is strained by +3.6% and −2.3% in the plane and −0.2% along its normal", "values": {"electron_barrier_eV": -0.51, "hole_barrier_eV": 0.94, "work_of_separation_J_per_m2": 2.61, "shortest_distance_across_A": 2.66, "interface_dipole_eV": 0.52}, "standard_errors": {"electron_barrier_eV": 0.51, "hole_barrier_eV": 0.51, "interface_dipole_eV": 0.51}, "definitions": {"electron_barrier_eV": "The substrate's conduction edge less the Fermi level.", "hole_barrier_eV": "The Fermi level less the substrate's valence edge.", "work_of_separation_J_per_m2": "The energy to part the interface into two relaxed slabs, with the film still strained.", "shortest_distance_across_A": "The shortest distance between an atom of the substrate and one of the film.", "interface_dipole_eV": "How far joining raises the film's levels against the substrate's, from where a common vacuum level puts them.", "standard_errors": "Rough allowances for tied endings, a field in a slab, charge in r²SCAN's bands or a semimetal's gap on the k-mesh. They aren't statistical, and leave out the method's own error."}, "search": ["the learned potential PET-MAD, with D3's dispersion, relaxed 64 placings of 4 pairs of endings, and has a work of separation of 2.81 J/m² for this one", "HgCdTe₂ ends, before relaxing and in one cell of its face, in HgTe, CdTe at 2.3 Å", "Ti₃AlC₂ ends, before relaxing and in one cell of its face, in Ti, C at 1.1 Å, Ti at 2.4 Å", "HgCdTe₂'s indices are on its ordered cell's axes, and its (100) is the (110) face of its parent zincblende"], "other_endings": ["in the same DFT with HgCdTe₂ ending in CdTe, HgTe at 2.3 Å, which ranks 0.34 J/m² behind: electron barrier −0.56 eV, hole barrier 0.99 eV, dipole +0.68 eV and work of separation 2.27 J/m², with a bare ionisation energy of 5.10 eV for HgCdTe₂ and Ti–Te nearest across (its joined cell's furthest atom, of Te, moved 1.48 Å; less sure, for charge in r²SCAN's own bands, a negative barrier and a rearranged joined cell)", "in the same DFT with Ti₃AlC₂ ending in Al, Ti at 2.3 Å, which ranks 1.43 J/m² behind: electron barrier −0.61 eV, hole barrier 1.04 eV, dipole +0.23 eV and work of separation 1.18 J/m², with a bare work function of 4.40 eV for Ti₃AlC₂ and Al–Hg nearest across (its joined cell's furthest atom, of Hg, moved 1.43 Å; less sure, for charge in r²SCAN's own bands, a negative barrier, a rearranged joined cell and the start of a reaction or of mixing)"], "bonding": "shortest distance across 2.66 Å (Ti–Te, the film's atom first); contacts within 1.17 times their covalent radii and 0.7 Å of both atoms' shortest: Ti–Te 9.9 per nm² at 2.66–3.13 Å, Ti–Hg 9.9 per nm² at 2.80–3.15 Å", "structure": {"cell_A": [[4.609, 6.555, 0.0], [-9.218, 6.555, 0.0], [0.0, 0.0, 53.76]], "symbols": "Cd Te Hg Te Cd Te Hg Te Cd Te Hg Te Cd Te Hg Te Cd Te Hg Te Cd Te Hg Te Cd Te Hg Te Cd Te Hg Te Cd Te Hg Te Cd Te Hg Te Cd Te Hg Te Cd Te Hg Te Cd Te Hg Te Cd Te Hg Te Cd Te Hg Te Al Ti C Ti C Ti Al Ti C Ti C Ti Al Ti C Ti C Ti Al Ti C Ti C Ti Al Ti C Ti C Ti Al Ti C Ti C Ti Al Ti C Ti C Ti Al Ti C Ti C Ti Al Ti C Ti C Ti Al Ti C Ti C Ti Al Ti C Ti C Ti Al Ti C Ti C Ti Al Ti C Ti C Ti Al Ti C Ti C Ti Al Ti C Ti C Ti Al Ti C Ti C Ti Al Ti C Ti C Ti Al Ti C Ti C Ti Al Ti C Ti C Ti Al Ti C Ti C Ti Al Ti C Ti C Ti Al Ti C Ti C Ti", "substrate_atoms": 60, "positions_from_the_learned_potential_A": [[-2.3, 9.4, 7.83], [-4.61, 8.07, 7.01], [-4.61, 6.68, 9.44], [-6.91, 4.98, 9.6], [-2.3, 9.83, 11.86], [-4.61, 8.2, 11.86], [-4.61, 6.56, 14.16], [-2.3, 11.46, 14.16], [-2.3, 9.83, 16.47], [-4.61, 8.2, 16.47], [-4.61, 6.56, 18.77], [-2.3, 11.46, 18.77], [-2.3, 9.83, 21.08], [-4.61, 8.2, 21.08], [-4.61, 6.56, 23.38], [-2.3, 11.46, 23.38], [-2.35, 9.95, 25.71], [-4.58, 8.21, 25.77], [-3.56, 7.4, 28.28], [-6.59, 5.04, 28.26], [-6.91, 9.4, 7.83], [0.0, 1.51, 7.01], [0.0, 0.12, 9.44], [2.31, 4.98, 9.6], [2.3, 3.28, 11.86], [-0.0, 1.65, 11.86], [0.0, 0.0, 14.16], [2.3, 4.91, 14.16], [2.3, 3.28, 16.47], [-0.0, 1.65, 16.47], [0.0, 0.0, 18.77], [2.3, 4.91, 18.77], [2.3, 3.28, 21.08], [-0.0, 1.65, 21.08], [0.0, 0.0, 23.38], [2.3, 4.91, 23.38], [-6.89, 9.84, 25.65], [-0.02, 1.7, 25.65], [0.58, 1.18, 28.29], [2.26, 4.58, 28.33], [-2.3, 2.85, 7.83], [0.0, 8.07, 7.01], [0.0, 6.68, 9.44], [-2.3, 4.98, 9.6], [-2.3, 3.28, 11.86], [0.0, 8.2, 11.86], [0.0, 6.56, 14.16], [-2.3, 4.91, 14.16], [-2.3, 3.28, 16.47], [0.0, 8.2, 16.47], [0.0, 6.56, 18.77], [-2.3, 4.91, 18.77], [-2.3, 3.28, 21.08], [0.0, 8.2, 21.08], [0.0, 6.56, 23.38], [-2.3, 4.91, 23.38], [-2.42, 3.15, 25.52], [-0.15, 8.17, 25.66], [-0.3, 7.23, 28.27], [-2.94, 3.79, 28.35], [-3.31, 3.93, 46.75], [0.58, 8.87, 44.51], [-2.22, 2.51, 43.43], [-3.33, 3.9, 42.15], [0.58, 8.86, 40.86], [-2.22, 2.5, 39.79], [-3.35, 3.88, 37.51], [-2.22, 2.5, 35.23], [0.58, 8.87, 34.17], [-3.35, 3.91, 32.88], [-2.21, 2.52, 31.6], [0.61, 8.86, 30.54], [1.72, 7.51, 46.75], [1.0, 5.89, 44.51], [2.81, 6.09, 43.43], [1.69, 7.48, 42.15], [0.99, 5.88, 40.86], [2.8, 6.08, 39.79], [1.68, 7.46, 37.51], [2.8, 6.08, 35.23], [1.0, 5.89, 34.17], [1.69, 7.48, 32.89], [2.82, 6.1, 31.57], [1.0, 5.91, 30.53], [-0.79, 5.72, 46.75], [-1.52, 4.11, 44.51], [0.29, 4.3, 43.43], [-0.82, 5.69, 42.15], [-1.52, 4.1, 40.86], [0.29, 4.29, 39.79], [-0.84, 5.67, 37.51], [0.29, 4.29, 35.23], [-1.52, 4.1, 34.17], [-0.81, 5.69, 32.89], [0.32, 4.3, 31.56], [-1.52, 4.13, 30.6], [-4.56, 12.87, 46.75], [-5.29, 11.26, 44.51], [-3.48, 11.45, 43.43], [-4.59, 12.84, 42.15], [-5.29, 11.25, 40.86], [-3.48, 11.44, 39.79], [-4.61, 12.82, 37.51], [-3.48, 11.44, 35.23], [-5.29, 11.25, 34.17], [-4.58, 12.84, 32.89], [-3.47, 11.45, 31.57], [-5.3, 11.28, 30.55], [2.14, 4.53, 46.75], [1.42, 2.91, 44.51], [-5.99, 9.66, 43.43], [2.11, 4.5, 42.15], [1.41, 2.9, 40.86], [-6.0, 9.65, 39.79], [2.1, 4.48, 37.51], [-6.0, 9.65, 35.23], [1.42, 2.91, 34.17], [2.11, 4.5, 32.89], [-5.99, 9.68, 31.58], [1.44, 2.92, 30.53], [-0.37, 2.74, 46.75], [-1.1, 1.13, 44.51], [0.71, 1.32, 43.43], [-0.4, 2.71, 42.15], [-1.1, 1.12, 40.86], [0.71, 1.31, 39.79], [-0.42, 2.69, 37.51], [0.71, 1.31, 35.23], [-1.1, 1.12, 34.17], [-0.39, 2.72, 32.9], [0.72, 1.33, 31.64], [-1.05, 1.16, 30.6], [-6.24, 5.12, 46.75], [-2.35, 10.06, 44.51], [-5.15, 3.7, 43.43], [-6.27, 5.09, 42.15], [-2.36, 10.06, 40.86], [-5.16, 3.69, 39.79], [-6.28, 5.08, 37.51], [-5.16, 3.69, 35.23], [-2.35, 10.06, 34.17], [-6.26, 5.09, 32.87], [-5.14, 3.7, 31.52], [-2.36, 10.08, 30.55], [-4.14, 9.89, 46.75], [-4.87, 8.28, 44.51], [-3.06, 8.47, 43.43], [-4.17, 9.86, 42.15], [-4.87, 8.27, 40.86], [-3.06, 8.46, 39.79], [-4.19, 9.84, 37.51], [-3.06, 8.46, 35.23], [-4.87, 8.27, 34.17], [-4.17, 9.87, 32.89], [-3.06, 8.47, 31.61], [-4.84, 8.29, 30.61], [-6.66, 8.1, 46.75], [-7.38, 6.49, 44.51], [-5.57, 6.68, 43.43], [-6.69, 8.07, 42.15], [-7.39, 6.48, 40.86], [-5.58, 6.67, 39.79], [-6.7, 8.06, 37.51], [-5.58, 6.67, 35.23], [-7.38, 6.48, 34.16], [-6.69, 8.07, 32.88], [-5.57, 6.67, 31.54], [-7.39, 6.51, 30.53], [-1.21, 8.7, 46.75], [-1.93, 7.09, 44.51], [-0.13, 7.28, 43.43], [-1.24, 8.67, 42.15], [-1.94, 7.08, 40.86], [-0.13, 7.27, 39.79], [-1.26, 8.65, 37.51], [-0.13, 7.27, 35.23], [-1.94, 7.08, 34.17], [-1.23, 8.68, 32.88], [-0.11, 7.28, 31.64], [-1.92, 7.11, 30.58], [-3.73, 6.91, 46.75], [-4.45, 5.3, 44.51], [-2.64, 5.49, 43.43], [-3.75, 6.88, 42.15], [-4.45, 5.29, 40.86], [-2.64, 5.48, 39.79], [-3.77, 6.86, 37.51], [-2.64, 5.48, 35.23], [-4.45, 5.29, 34.16], [-3.76, 6.86, 32.88], [-2.65, 5.5, 31.57], [-4.45, 5.28, 30.42]], "relaxed_positions_A": [[-2.3, 9.4, 7.83], [-4.61, 8.07, 7.01], [-4.61, 6.68, 9.44], [-6.91, 4.98, 9.6], [-2.3, 9.83, 11.86], [-4.61, 8.2, 11.86], [-4.61, 6.56, 14.16], [-2.3, 11.46, 14.16], [-2.3, 9.83, 16.47], [-4.61, 8.2, 16.47], [-4.61, 6.56, 18.77], [-2.3, 11.46, 18.77], [-2.3, 9.83, 21.08], [-4.61, 8.2, 21.08], [-4.61, 6.56, 23.38], [-2.3, 11.46, 23.38], [-2.39, 9.94, 25.76], [-4.6, 8.19, 25.74], [-3.48, 7.37, 28.28], [-6.69, 5.0, 28.25], [-6.91, 9.4, 7.83], [0.0, 1.51, 7.01], [0.0, 0.12, 9.44], [2.31, 4.98, 9.6], [2.3, 3.28, 11.86], [0.0, 1.65, 11.86], [0.0, 0.0, 14.16], [2.3, 4.91, 14.16], [2.3, 3.28, 16.47], [0.0, 1.65, 16.47], [0.0, 0.0, 18.77], [2.3, 4.91, 18.77], [2.3, 3.28, 21.08], [0.0, 1.65, 21.08], [0.0, 0.0, 23.38], [2.3, 4.91, 23.38], [-6.89, 9.85, 25.7], [-0.01, 1.7, 25.62], [0.67, 1.19, 28.29], [2.25, 4.6, 28.31], [-2.3, 2.85, 7.83], [0.0, 8.07, 7.01], [0.0, 6.68, 9.44], [-2.3, 4.98, 9.6], [-2.3, 3.28, 11.86], [0.0, 8.2, 11.86], [0.0, 6.56, 14.16], [-2.3, 4.91, 14.16], [-2.3, 3.28, 16.47], [0.0, 8.2, 16.47], [0.0, 6.56, 18.77], [-2.3, 4.91, 18.77], [-2.3, 3.28, 21.08], [0.0, 8.2, 21.08], [0.0, 6.56, 23.38], [-2.3, 4.91, 23.38], [-2.43, 3.13, 25.54], [-0.17, 8.16, 25.62], [-0.23, 7.2, 28.29], [-2.93, 3.75, 28.34], [-3.29, 3.92, 46.73], [0.59, 8.87, 44.49], [-2.21, 2.5, 43.42], [-3.32, 3.89, 42.13], [0.59, 8.86, 40.85], [-2.21, 2.49, 39.78], [-3.34, 3.88, 37.49], [-2.21, 2.49, 35.21], [0.59, 8.87, 34.14], [-3.34, 3.9, 32.85], [-2.2, 2.51, 31.57], [0.6, 8.84, 30.53], [1.73, 7.5, 46.73], [1.01, 5.89, 44.49], [2.82, 6.08, 43.42], [1.71, 7.47, 42.13], [1.01, 5.88, 40.85], [2.82, 6.07, 39.78], [1.69, 7.45, 37.49], [2.82, 6.07, 35.21], [1.01, 5.88, 34.15], [1.7, 7.47, 32.87], [2.83, 6.09, 31.53], [1.0, 5.92, 30.52], [-0.78, 5.71, 46.73], [-1.5, 4.1, 44.49], [0.31, 4.29, 43.42], [-0.81, 5.68, 42.13], [-1.51, 4.09, 40.85], [0.3, 4.28, 39.78], [-0.82, 5.67, 37.49], [0.3, 4.28, 35.21], [-1.51, 4.1, 34.15], [-0.8, 5.69, 32.87], [0.34, 4.3, 31.54], [-1.5, 4.12, 30.55], [-4.55, 12.86, 46.73], [-5.27, 11.25, 44.49], [-3.46, 11.44, 43.42], [-4.58, 12.83, 42.13], [-5.28, 11.24, 40.85], [-3.47, 11.43, 39.78], [-4.6, 12.82, 37.49], [-3.47, 11.43, 35.21], [-5.28, 11.25, 34.14], [-4.58, 12.84, 32.86], [-3.45, 11.44, 31.55], [-5.26, 11.26, 30.49], [2.15, 4.52, 46.73], [1.43, 2.91, 44.49], [-5.98, 9.66, 43.42], [2.13, 4.49, 42.13], [1.43, 2.9, 40.85], [-5.98, 9.64, 39.78], [2.11, 4.47, 37.49], [-5.98, 9.65, 35.21], [1.43, 2.91, 34.14], [2.13, 4.5, 32.85], [-5.98, 9.67, 31.54], [1.43, 2.9, 30.51], [-0.36, 2.73, 46.73], [-1.08, 1.12, 44.49], [0.73, 1.31, 43.42], [-0.39, 2.7, 42.13], [-1.09, 1.11, 40.85], [0.72, 1.3, 39.78], [-0.41, 2.69, 37.49], [0.72, 1.3, 35.21], [-1.08, 1.12, 34.15], [-0.38, 2.71, 32.87], [0.7, 1.32, 31.6], [-1.07, 1.15, 30.53], [-6.23, 5.12, 46.73], [-2.34, 10.06, 44.49], [-5.14, 3.7, 43.42], [-6.25, 5.08, 42.13], [-2.34, 10.05, 40.85], [-5.14, 3.69, 39.78], [-6.27, 5.07, 37.49], [-5.14, 3.69, 35.21], [-2.34, 10.06, 34.14], [-6.25, 5.09, 32.85], [-5.15, 3.7, 31.51], [-2.37, 10.04, 30.52], [-4.13, 9.88, 46.73], [-4.85, 8.27, 44.49], [-3.05, 8.46, 43.42], [-4.16, 9.85, 42.13], [-4.86, 8.26, 40.85], [-3.05, 8.45, 39.78], [-4.18, 9.84, 37.49], [-3.05, 8.45, 35.21], [-4.86, 8.27, 34.15], [-4.16, 9.86, 32.86], [-3.07, 8.45, 31.59], [-4.85, 8.28, 30.55], [-6.65, 8.1, 46.73], [-7.37, 6.48, 44.49], [-5.56, 6.68, 43.42], [-6.67, 8.06, 42.13], [-7.37, 6.47, 40.85], [-5.56, 6.66, 39.78], [-6.69, 8.05, 37.49], [-5.56, 6.67, 35.21], [-7.37, 6.48, 34.14], [-6.68, 8.07, 32.86], [-5.57, 6.68, 31.53], [-7.39, 6.51, 30.52], [-1.2, 8.69, 46.73], [-1.92, 7.08, 44.49], [-0.11, 7.27, 43.42], [-1.23, 8.66, 42.13], [-1.93, 7.07, 40.85], [-0.12, 7.26, 39.78], [-1.24, 8.65, 37.49], [-0.12, 7.26, 35.21], [-1.93, 7.07, 34.15], [-1.23, 8.67, 32.87], [-0.12, 7.28, 31.62], [-1.91, 7.1, 30.57], [-3.71, 6.9, 46.73], [-4.44, 5.29, 44.49], [-2.63, 5.48, 43.42], [-3.74, 6.87, 42.13], [-4.44, 5.28, 40.85], [-2.63, 5.47, 39.78], [-3.76, 6.86, 37.49], [-2.63, 5.47, 35.21], [-4.44, 5.28, 34.14], [-3.76, 6.86, 32.86], [-2.64, 5.48, 31.54], [-4.46, 5.29, 30.43]], "largest_force_eV_per_A": 0.043}, "notes_on_the_results": {"warnings": ["The Fermi level has reached r²SCAN's own conduction band, whose carriers hold it back, so the barriers are less sure. The edges are read just behind the relaxed atoms.", "A negative barrier's size isn't reliable, since the edges were corrected after the charge had settled, and the k-mesh misses the band's extremum. It means that there is little or no barrier, and that the other is about the gap.", "The joined cell has rearranged, moving an atom of Hg in HgCdTe₂ by 1.4 Å, and another search could end elsewhere."]}, "run_times": ["structure search with the learned potential PET-MAD and D3 (192 atoms): 488 s on 16 vCPUs (AMD EPYC).", "r²SCAN+rVV10 potentials and edges of a bulk crystal in our DFT code (4 atoms): 4 s on 16 vCPUs (AMD EPYC).", "HSE06 band edges of a bulk crystal in our DFT code (4 atoms): 8 s on 16 vCPUs (AMD EPYC).", "r²SCAN+rVV10 relaxation of a slab in our DFT code, 7 runs (60 to 192 atoms): 64 to 977 s each on 16 vCPUs (AMD EPYC).", "r²SCAN+rVV10 single point of a slab in our DFT code, 3 runs (192 atoms): 464 to 540 s each on 60 vCPUs (Intel Xeon).", "r²SCAN+rVV10 single point of a slab in our DFT code, 4 runs (60 to 132 atoms): 107 to 275 s each on 16 vCPUs (AMD EPYC)."]}